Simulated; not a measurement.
{"reaction": "InCl3 + Ga(CH3)3 → In(CH3)Cl2 + Ga(CH3)2Cl", "what": "Exchange of ligands in the gas: Cl on In changes places with CH3 on the Ga of Ga(CH3)3.", "about": "One reaction of two uncharged molecules in the gas. The first is a precursor for atomic layer or chemical vapour deposition, a fragment of one or the product of its earlier exchanges, and the other a co-reactant, etchant, by-product or radical that it may meet. Such reactions run where doses overlap, and are only analogues of those on a surface. The reaction was listed by rule, so the same pair may react faster in another way, and its molecules may never have been made. Each is taken as a monomer, though some, such as BH3 and many of Al's, dimerise. Formulas show which atoms are joined, and no multiple bonds.", "method": {"program": "PySCF 2.15.1, in Gaussian basis sets with density fitting. Elements beyond Kr have scalar-relativistic core potentials, and lighter ones no relativity.", "search": "The learned potential OrbMol-v2 searched each molecule's shapes, conformers and spins. It sought the path from random guesses with the bonds half made, and by drawing the free molecules together, and followed each saddle down on both sides. Isomers of one complex are taken to interconvert freely.", "structures": "The lowest few forms of each molecule and the lowest path's saddles were relaxed in ωB97X-D3(BJ), in def2-TZVP with def2-SVP on C and H. So were that path's intermediates, and the reactants' complex and the deepest one where the potential binds them by over 34 kJ/mol, in one whole spin. That functional also gave the harmonic vibrations (by finite differences), the dipoles, the Mayer bond orders and the Hirshfeld charges, whose free atoms are spherical, spin-restricted Hartree–Fock ones.", "energies": "Single points on those structures in def2-TZVPD, with no counterpoise correction. ωB97M-V is the main method, and each molecule has the spin that is lowest in it. Open shells are unrestricted, and so is a singlet saddle, pair's complex or molecule with a partly filled d shell, where ωB97X-D3(BJ) finds that lower. Those states were tested for stability only in that functional, from which the others start. The d⁰ molecules of Cr, Ru and Os were tested too, unless a doubt says otherwise, but are taken as open shells only where all four functionals prefer that by 8 kJ/mol or more, since exact exchange favours it. Other singlet molecules are restricted and untested. r²SCAN has no exact exchange, and usually puts barriers too low. Spin–orbit coupling is left out, but for the levels of free O, OH and halogen atoms, which are from separate first-order PBE0 runs in our DFT code.", "CCSD(T)": "On restricted Hartree–Fock orbitals with a frozen core, in def2-TZVPP, plus MP2's change on going to def2-QZVPP. It isn't extrapolated to a complete basis. Transition metals' outer s and p shells, and the d shells of Ga to Br and In to I, are correlated in these valence bases with no counterpoise correction, which overbinds their saddles and complexes (by up to 26 kJ/mol, or 39%, in a few tests in MP2).", "thermal_terms": "Ideal gases at 1 bar, of rigid rotors with unscaled harmonic vibrations, each in one conformer. The entropy of modes under about 100 cm⁻¹ is damped by Grimme's formula. All the methods share these terms.", "rates": "Transition-state theory from the free reactants over each saddle, with Eckart's tunnelling. That is in series with their meeting, as hard spheres 5 Å across, and with the products' parting, by detailed balance with such a meeting (or for a single product, with its falling apart at kT/h). They're forward rates, in the limit of high pressure, with any complex in a steady state. An error of 10 kJ/mol changes one eightfold at 300 °C. The shared entropies' error can be tenfold too, and isn't in the spread."}, "known_errors": ["Against measurements on small molecules, ωB97M-V missed three of our five marks. Its reaction enthalpies are off by 7 kJ/mol on average (8%) in 27 cases with no transition metal, which passed, and by 20 (24%) in 14 with one, which missed. Its 16 rates of abstraction are off threefold on average, which passed. Its 12 other rates are off twentyfold, and their changes between like cases by 106%, which missed. The worst are its only two of transition metals: Ti(NMe2)4 with NH3 is ten million times too slow, for no known reason, and Fe(CO)4 with H2, which changes spin, 20,000 times too fast. Its 20 activation energies are off by 7 kJ/mol (42%), which missed. In that order CCSD(T), which lacks that Ti case, is off by 6%, 16%, elevenfold, eightfold and 21%. Four more cases have no calculated rate. Nearly all the rates are of silanes and germanes, and none is of Mo, W, Ru, Rh or Ir, nor of an exchange between centres, a silylation, an addition to an oxo or a transfer of O.", "In 47 random cases with a rate, most of them small, a separate search from other random starts gave one over ten times higher in 1 (2%), by 300,000 times, and over ten times lower in 2.", "DFT refines only the potential's lowest saddle for a stage, unless that fails. "], "molecules": {"InCl3": {"spin": "singlet", "reacting_bonds": ["In–Cl 2.28 Å, order 1.06"], "charges_e": ["In +0.67"], "dipole_D": 0.01, "symmetry_number": 6}, "Ga(CH3)3": {"spin": "singlet", "reacting_bonds": ["Ga–C 1.97 Å, order 1.03"], "charges_e": ["Ga +0.52"], "dipole_D": 0.0, "symmetry_number": 6}, "In(CH3)Cl2": {"spin": "singlet", "reacting_bonds": ["In–C 2.11 Å, order 1.08"], "charges_e": ["In +0.64"], "dipole_D": 3.75, "symmetry_number": 2}, "Ga(CH3)2Cl": {"spin": "singlet", "reacting_bonds": ["Ga–Cl 2.17 Å, order 1.04"], "charges_e": ["Ga +0.53"], "dipole_D": 2.94, "symmetry_number": 2}}, "reaction_enthalpy_at_298_K_kJ_mol": {"ωB97M-V": -49.9, "PW6B95-D3(BJ)": -51.5, "PBE0-D3(BJ)": -51.5, "r²SCAN-D4": -52.1, "CCSD(T)": -47.7, "range": "4.4 kJ/mol, 9% of their mean size", "signs": "agree"}, "of_which_zero_point_kJ_mol": 2.7, "reaction_entropy_at_298_K_J_mol_K": 16.1, "ωB97M-V_reaction_free_energy_at_1_bar_kJ_mol": {"100 °C": -56.0, "200 °C": -57.6, "300 °C": -59.3, "400 °C": -61.0}, "paths": [{"whole_spin": "singlet", "tries": 64, "path": "The lowest found. A lower one may exist.", "stages": [{"no_barrier": "On the potential the free reactants can fall together into the products' complex with no barrier. ωB97X-D3(BJ) single points at 24 places on that approach, from +2 to -124 kJ/mol over those molecules in their lowest spins, show none over 4 kJ/mol, though one between two of them wouldn't show, and that functional and basis tend to bind more than ωB97M-V does."}], "lowest_complexes_found": [{"what": "the products' complex", "enthalpy_over_the_free_reactants_at_298_K_kJ_mol": {"ωB97M-V": -166.9, "PW6B95-D3(BJ)": -163.8, "PBE0-D3(BJ)": -166.9, "r²SCAN-D4": -171.3, "range": "7.5 kJ/mol, 4% of their mean size", "signs": "agree"}, "entropy_at_298_K_J_mol_K": -162.1, "parting": ["In–Cl 2.50 Å, order 0.53", "Ga–C 4.45 Å, order 0.00"], "forming": ["In–C 2.12 Å, order 1.09", "Ga–Cl 2.38 Å, order 0.52"], "other_bonds_between_the_two": ["Cl–Ga 2.38 Å, order 0.52"], "charge_on_the_first_reactants_atoms_e": -0.07}, {"what": "the reactants' complex", "enthalpy_over_the_free_reactants_at_298_K_kJ_mol": {"ωB97M-V": -42.4, "PW6B95-D3(BJ)": -39.9, "PBE0-D3(BJ)": -44.9, "r²SCAN-D4": -47.6, "range": "7.7 kJ/mol, 18% of their mean size", "signs": "agree"}, "entropy_at_298_K_J_mol_K": -135.5, "parting": ["In–Cl 2.31 Å, order 1.00", "Ga–C 2.02 Å, order 0.87"], "forming": ["In–C 2.54 Å, order 0.39", "Ga–Cl 5.37 Å, order 0.00"], "charge_on_the_first_reactants_atoms_e": -0.24}]}], "rates": {"no_saddle": "The methods enter only by the reaction's free energy, so their agreement says nothing of the rate's error.", "°C": [100, 200, 300, 400], "log10_rate_constant_cm3_per_molecule_and_s": {"hard spheres": [-9.6, -9.5, -9.5, -9.5]}, "ωB97M-V_log10_chance_per_collision": [0.0, 0.0, 0.0, 0.0], "ωB97M-V_limited_at_300_°C_by": "the reactants' meeting, so this is only a ceiling, and the need to line up can make the real rate far lower"}, "run_times": ["search over shapes, conformers and spins, with the learned potential OrbMol-v2, 4 runs (4 to 13 atoms): 13 to 24 s each on 4 vCPUs (AMD EPYC, Intel Xeon).", "ωB97X-D3(BJ) relaxations and vibrations, and single points in four functionals, in PySCF, 2 runs (4 to 7 atoms): 74 s each on 8 vCPUs (AMD EPYC).", "ωB97X-D3(BJ) relaxations and vibrations, and single points in four functionals, in PySCF, 2 runs (10 to 13 atoms): 248 to 341 s each on 4 vCPUs (Intel Xeon).", "search for a reaction's path, with the learned potential OrbMol-v2 (17 atoms): 456 s on 16 vCPUs (AMD EPYC).", "ωB97X-D3(BJ) single points along a path, in PySCF (17 atoms): 745 s on 8 vCPUs (AMD EPYC).", "ωB97X-D3(BJ) relaxation of a complex, its vibrations, and single points in four functionals, in PySCF, 2 runs (17 atoms): 1,766 to 2,002 s each on 8 vCPUs (AMD EPYC).", "CCSD(T) in a triple-zeta basis, and MP2 in that and a quadruple-zeta one, in PySCF, 4 runs (4 to 13 atoms): 120 to 567 s each on 8 vCPUs (AMD EPYC, Intel Xeon)."]}